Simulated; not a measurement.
{"material": "P6₃/m Ti₃Se₄(11-20) on Cmc2₁ Cs₂Se₃(110)", "family": "metals on semiconductors and insulators", "design": {"substrate": "Cs2Se3", "film": "Ti3Se4", "fit": 1}, "method": "One abrupt interface between two stoichiometric slabs in vacuum, at 0 K, with the film strained to the substrate. Indices are on the axes of each space group's standard setting. Each crystal was relaxed beforehand in r²SCAN+rVV10 in VASP. The learned potential PET-MAD ranked its faces and endings, and with D3 chose the arrangement, and but for magnetic metals and some other magnets set the film's thinning and inner displacements and each slab's far face, which DFT holds as they are. r²SCAN+rVV10 in our DFT code (PAW, 480 eV, dipole correction) relaxed up to 6 Å on each side of the interface, and the same atoms of each slab alone, for up to three pairs of endings. The values are those of the pair with the highest work of separation less the cost of its two cuts, which is the potential's less what the bare slabs gain in DFT. Band edges are those of the unstrained bulk crystals in HSE06, plus any spin–orbit shift from r²SCAN in VASP, lined up by the atoms' potentials in each slab's middle, and followed to the interface along any field there.", "check_against_measurements": {"summary": "The barriers were compared with published measurements on 249 pairs, whatever face was measured and with a pair's two barriers related by its measured gap, and were 0.45 eV off for electrons and 0.53 for holes (root mean square), with the largest misses on wide gaps. Their differences between two substrates under one metal beat predicting none, though for electrons only narrowly without the gaps of over 5 eV, but those between two metals on one substrate didn't: they were 0.44 eV off against 0.38, though 70% of those measured at 0.2 eV or more had the right sign. The works were compared with those of 62 pairs, mostly from liquid drops on ceramics or glass and then raised by 28% (the median by which the solid metals' calculated surface energies exceed their liquids' measured surface tensions), and were 0.76 J/m² too high on average, most of all on nitrides, SiC and diamond, and their differences were worse than predicting none (1.04 against 0.54 J/m²). The dipole is unchecked. Where two metals' barriers were calculated to differ by 0.65 eV or more, the measured difference was typically a third of that, so a ranking of metals is the calculation's, and may not hold in real contacts. The 25 electron barriers that were calculated at 0.6 eV or less, with 1.5 eV or more for holes, were 0.5 eV too low on average. About a fifth of the library was added after this comparison: most of its magnets, ordered alloys and semimetals, every crystal of over 24 atoms, and those with Pr, Nd or a noble gas. Eleven electron barriers with those metals, seven of them Cr's, were then 0.77 eV off, or 0.43 without Cr on BN, which was 2.2 eV too low. Three more were stopped unfinished.", "properties": {"electron barrier": {"bar": "missed, with an error in a change of substrate of 0.63 eV, against a bar of 0.40 and 1.31 for predicting no change", "least_change_taken_as_resolved": "0.65 eV"}, "hole barrier": {"bar": "missed, with an error in a change of substrate of 0.80 eV, against a bar of 0.40 and 1.71 for predicting no change", "least_change_taken_as_resolved": "0.8 eV"}}, "failed": {"a barrier's change between two metals on one substrate": "an error of 0.44 eV, against a bar of 0.40 and 0.38 for predicting no change", "work of separation": "an error in a change of 1.04 J/m², against a bar of 0.45 and 0.54 for predicting no change"}}, "known_limit": "Against measurements of liquid metals on crystals with a gap, this method's works of separation did worse than predicting no change. They are those of ideal, clean faces, and can be many times the measured ones, above all on diamond, SiC and nitrides.", "warnings": ["Nothing tests how far the two crystals would react in time, or whether this interface could be grown. Other faces, endings or oxygen contents can give very different values."], "caution": "Some of these results are doubtful; see the notes after them.", "substrate": {"formula": "Cs2Se3", "space_group": "Cmc2_1", "lattice_lengths_A": [7.955, 11.486, 8.168], "face": "(110)", "cells_in_the_ending": 1, "outer_planes_before_relaxing": "CsSe, Se at 1.4 Å, CsSe at 2.2 Å", "on_the_relaxed_bare_face": "each element's outermost atom lies at a depth of 0.0 Å for Se and 0.1 Å for Cs", "hse06_gap_eV": 1.64, "r2scan_rvv10_gap_without_spin_orbit_coupling_eV": 1.02, "spin_orbit_coupling_included": true, "bare_ionisation_energy_eV": 4.19, "bare_electron_affinity_eV": 2.56}, "film": {"formula": "Ti3Se4", "space_group": "P6_3/m", "lattice_lengths_A": [9.857, 9.857, 3.568], "face": "(11-20)", "cells_in_the_ending": 1, "outer_planes_before_relaxing": "Se, Ti at 0.8 Å, TiSe at 1.2 Å, TiSe₂ at 1.9 Å (the cut goes through a plane of Se₂, and leaves it partly filled, with Se)", "on_the_relaxed_bare_face": "each element's outermost atom lies at a depth of 0.0 Å for Se and 1.1 Å for Ti", "note": "The lattice lengths are the unstrained crystal's, and the bare levels the strained film's.", "bare_work_function_eV": 4.53}, "fit": "2 cells of Ti₃Se₄(11-20) on 2 of Cs₂Se₃(110), with [0001] along [1-10], in 114.1 Å² and 164 atoms; the film is strained by −2.1% and −4.3% in the plane and +2.2% along its normal", "values": {"electron_barrier_eV": 0.66, "hole_barrier_eV": 0.97, "work_of_separation_J_per_m2": 0.5, "shortest_distance_across_A": 2.58, "interface_dipole_eV": 1.31}, "standard_errors": {}, "definitions": {"electron_barrier_eV": "The substrate's conduction edge less the Fermi level.", "hole_barrier_eV": "The Fermi level less the substrate's valence edge.", "work_of_separation_J_per_m2": "The energy to part the interface into two relaxed slabs, with the film still strained.", "shortest_distance_across_A": "The shortest distance between an atom of the substrate and one of the film.", "interface_dipole_eV": "How far joining raises the film's levels against the substrate's, from where a common vacuum level puts them."}, "search": ["the learned potential PET-MAD, with D3's dispersion, relaxed 32 placings, and has a work of separation of 0.49 J/m² for this one", "Cs₂Se₃ ends, before relaxing and in one cell of its face, in CsSe, Se at 1.4 Å, CsSe at 2.2 Å", "Ti₃Se₄ ends, before relaxing and in one cell of its face, in Se, Ti at 0.8 Å, TiSe at 1.2 Å, TiSe₂ at 1.9 Å (the cut goes through a plane of Se₂, and leaves it partly filled, with Se)"], "other_endings": [], "bonding": "shortest distance across 2.58 Å (Ti–Se, the film's atom first); contacts within 1.17 times their covalent radii and 0.7 Å of both atoms' shortest: Ti–Se 2.6 per nm² at 2.58–2.63 Å, Se–Cs 7.9 per nm² at 3.55–4.19 Å, Ti–Cs 1.8 per nm² at 3.95–4.06 Å", "structure": {"cell_A": [[6.986, 0.0, 0.0], [0.0, 16.337, 0.0], [0.0, 0.0, 56.0]], "symbols": "Cs Se Se Cs Se Se Cs Se Se Cs Cs Se Se Cs Se Se Cs Se Se Cs Cs Se Se Cs Se Se Cs Se Se Cs Cs Se Se Cs Se Se Cs Se Se Cs Cs Se Se Cs Se Se Cs Se Se Cs Cs Se Se Cs Se Se Cs Se Se Cs Cs Se Se Cs Se Se Cs Se Se Cs Cs Se Se Cs Se Se Cs Se Se Cs Se Ti Ti Se Se Ti Se Se Ti Se Se Ti Ti Se Se Ti Ti Se Se Ti Se Se Ti Se Se Ti Ti Se Se Ti Ti Se Se Ti Se Se Ti Se Se Ti Ti Se Se Ti Ti Se Se Ti Se Se Ti Se Se Ti Ti Se Se Ti Ti Se Se Ti Se Se Ti Se Se Ti Ti Se Se Ti Ti Se Se Ti Se Se Ti Se Se Ti Ti Se", "substrate_atoms": 80, "positions_from_the_learned_potential_A": [[4.71, 0.17, 7.44], [1.18, 1.19, 7.38], [6.87, 2.56, 8.8], [1.02, 6.28, 9.46], [4.54, 5.4, 9.69], [6.27, 1.2, 10.66], [2.84, 2.29, 10.7], [3.9, 6.76, 11.54], [2.39, 5.37, 12.77], [5.9, 4.11, 12.92], [0.32, 0.03, 13.9], [3.83, 1.29, 14.05], [2.33, 2.66, 15.29], [3.43, 6.39, 16.05], [6.98, 5.37, 16.23], [1.7, 1.29, 17.13], [5.24, 2.3, 17.31], [6.34, 6.75, 18.07], [4.84, 5.37, 19.31], [1.37, 4.11, 19.46], [2.78, 0.03, 20.44], [6.29, 1.29, 20.59], [4.79, 2.66, 21.83], [5.89, 6.39, 22.59], [2.45, 5.37, 22.77], [4.15, 1.29, 23.67], [0.72, 2.3, 23.85], [1.81, 6.75, 24.61], [0.31, 5.37, 25.85], [3.82, 4.11, 26.0], [5.23, 0.03, 26.98], [1.76, 1.29, 27.13], [0.22, 2.67, 28.34], [1.29, 6.35, 29.48], [4.78, 4.98, 29.04], [6.46, 1.24, 30.12], [3.0, 2.15, 30.57], [4.76, 6.27, 30.97], [3.36, 5.15, 32.58], [6.56, 3.1, 33.12], [4.71, 8.33, 7.44], [1.18, 9.36, 7.38], [6.87, 10.73, 8.8], [1.02, 14.44, 9.46], [4.54, 13.57, 9.69], [6.27, 9.37, 10.66], [2.84, 10.46, 10.7], [3.9, 14.93, 11.54], [2.39, 13.54, 12.77], [5.9, 12.28, 12.92], [0.32, 8.19, 13.9], [3.83, 9.46, 14.05], [2.33, 10.83, 15.29], [3.43, 14.56, 16.05], [6.98, 13.54, 16.23], [1.7, 9.46, 17.13], [5.24, 10.47, 17.31], [6.34, 14.92, 18.07], [4.84, 13.54, 19.31], [1.37, 12.28, 19.46], [2.78, 8.19, 20.44], [6.29, 9.46, 20.59], [4.79, 10.83, 21.83], [5.89, 14.56, 22.59], [2.45, 13.54, 22.77], [4.15, 9.46, 23.67], [0.72, 10.47, 23.85], [1.81, 14.92, 24.61], [0.31, 13.54, 25.85], [3.82, 12.28, 26.0], [5.23, 8.19, 26.98], [1.76, 9.46, 27.13], [0.31, 10.93, 28.36], [1.27, 14.7, 28.99], [4.61, 13.66, 29.51], [6.64, 9.69, 30.29], [3.17, 10.36, 30.54], [4.14, 15.11, 31.33], [3.5, 13.45, 33.14], [6.9, 12.98, 32.05], [6.96, 5.42, 48.62], [5.22, 3.82, 47.55], [5.21, 6.58, 47.01], [6.95, 14.18, 47.19], [6.97, 2.0, 47.83], [6.96, 0.08, 46.25], [6.95, 8.31, 46.43], [5.21, 4.76, 45.26], [5.21, 14.08, 45.37], [5.21, 11.38, 45.24], [5.21, 0.23, 44.55], [6.95, 6.52, 44.58], [6.96, 9.85, 44.23], [5.21, 8.09, 43.45], [6.95, 13.69, 43.49], [5.21, 11.93, 42.73], [5.21, 15.13, 42.32], [6.95, 5.48, 42.21], [6.96, 10.48, 41.71], [6.96, 7.92, 41.5], [6.95, 0.34, 41.39], [5.21, 13.3, 40.5], [5.21, 5.71, 40.38], [5.21, 3.15, 40.18], [5.21, 8.15, 39.67], [6.95, 14.84, 39.57], [6.96, 1.69, 39.14], [5.21, 16.29, 38.36], [6.95, 5.5, 38.5], [5.19, 3.8, 37.72], [5.25, 7.01, 37.36], [6.96, 13.67, 36.92], [6.95, 2.35, 36.67], [6.95, 16.11, 36.42], [6.97, 8.74, 36.68], [5.23, 5.29, 35.53], [4.93, 13.85, 35.32], [5.22, 11.35, 34.96], [5.22, 16.21, 34.6], [6.96, 7.0, 34.87], [6.96, 9.73, 34.44], [5.24, 8.23, 33.3], [3.46, 5.42, 48.62], [1.72, 3.82, 47.55], [1.71, 6.58, 47.01], [3.46, 14.18, 47.19], [3.47, 2.0, 47.83], [3.46, 0.08, 46.25], [3.46, 8.31, 46.43], [1.71, 4.76, 45.26], [1.71, 14.08, 45.37], [1.72, 11.38, 45.24], [1.72, 0.23, 44.55], [3.46, 6.52, 44.58], [3.46, 9.85, 44.23], [1.72, 8.09, 43.45], [3.46, 13.69, 43.49], [1.72, 11.93, 42.73], [1.71, 15.13, 42.32], [3.46, 5.48, 42.21], [3.46, 10.48, 41.71], [3.46, 7.92, 41.5], [3.46, 0.34, 41.39], [1.71, 13.3, 40.5], [1.71, 5.71, 40.38], [1.72, 3.15, 40.18], [1.71, 8.15, 39.67], [3.46, 14.84, 39.57], [3.46, 1.69, 39.13], [1.71, 16.29, 38.36], [3.46, 5.53, 38.47], [1.74, 3.8, 37.71], [1.67, 6.98, 37.33], [3.45, 13.61, 37.24], [3.46, 2.34, 36.64], [3.45, 16.07, 36.44], [3.45, 8.59, 36.59], [1.68, 5.24, 35.47], [2.0, 13.91, 35.28], [1.72, 11.42, 34.8], [1.69, 16.28, 34.57], [3.45, 6.84, 34.64], [3.45, 9.66, 34.43], [1.66, 8.19, 33.22]], "relaxed_positions_A": [[4.71, 0.17, 7.44], [1.18, 1.19, 7.38], [6.87, 2.56, 8.8], [1.02, 6.28, 9.46], [4.54, 5.4, 9.69], [6.27, 1.2, 10.66], [2.84, 2.29, 10.7], [3.9, 6.76, 11.54], [2.39, 5.37, 12.77], [5.9, 4.11, 12.92], [0.32, 0.03, 13.9], [3.83, 1.29, 14.05], [2.33, 2.66, 15.29], [3.43, 6.39, 16.05], [6.98, 5.37, 16.23], [1.7, 1.29, 17.13], [5.24, 2.3, 17.31], [6.34, 6.75, 18.07], [4.84, 5.37, 19.31], [1.37, 4.11, 19.46], [2.78, 0.03, 20.44], [6.29, 1.29, 20.59], [4.79, 2.66, 21.83], [5.89, 6.39, 22.59], [2.45, 5.37, 22.77], [4.15, 1.29, 23.67], [0.72, 2.3, 23.85], [1.81, 6.75, 24.61], [0.31, 5.37, 25.85], [3.82, 4.11, 26.0], [5.23, 0.03, 26.98], [1.76, 1.29, 27.13], [0.21, 2.68, 28.31], [1.26, 6.33, 29.46], [4.76, 5.04, 28.99], [6.44, 1.25, 30.09], [3.01, 2.17, 30.5], [4.71, 6.34, 30.92], [3.43, 5.1, 32.55], [6.59, 2.98, 33.22], [4.71, 8.33, 7.44], [1.18, 9.36, 7.38], [6.87, 10.73, 8.8], [1.02, 14.44, 9.46], [4.54, 13.57, 9.69], [6.27, 9.37, 10.66], [2.84, 10.46, 10.7], [3.9, 14.93, 11.54], [2.39, 13.54, 12.77], [5.9, 12.28, 12.92], [0.32, 8.19, 13.9], [3.83, 9.46, 14.05], [2.33, 10.83, 15.29], [3.43, 14.56, 16.05], [6.98, 13.54, 16.23], [1.7, 9.46, 17.13], [5.24, 10.47, 17.31], [6.34, 14.92, 18.07], [4.84, 13.54, 19.31], [1.37, 12.28, 19.46], [2.78, 8.19, 20.44], [6.29, 9.46, 20.59], [4.79, 10.83, 21.83], [5.89, 14.56, 22.59], [2.45, 13.54, 22.77], [4.15, 9.46, 23.67], [0.72, 10.47, 23.85], [1.81, 14.92, 24.61], [0.31, 13.54, 25.85], [3.82, 12.28, 26.0], [5.23, 8.19, 26.98], [1.76, 9.46, 27.13], [0.31, 10.92, 28.35], [1.29, 14.71, 29.0], [4.63, 13.64, 29.42], [6.64, 9.69, 30.28], [3.18, 10.38, 30.52], [4.25, 15.18, 31.17], [3.51, 13.56, 33.17], [6.89, 13.04, 32.02], [6.96, 5.42, 48.67], [5.22, 3.82, 47.6], [5.21, 6.58, 47.06], [6.96, 14.18, 47.23], [6.97, 2.0, 47.87], [6.96, 0.09, 46.3], [6.96, 8.31, 46.48], [5.21, 4.76, 45.3], [5.21, 14.08, 45.41], [5.21, 11.38, 45.29], [5.21, 0.23, 44.59], [6.96, 6.52, 44.62], [6.96, 9.85, 44.27], [5.21, 8.09, 43.5], [6.96, 13.7, 43.54], [5.21, 11.93, 42.78], [5.21, 15.14, 42.37], [6.96, 5.49, 42.26], [6.96, 10.48, 41.76], [6.96, 7.92, 41.55], [6.96, 0.34, 41.44], [5.21, 13.3, 40.55], [5.21, 5.72, 40.42], [5.21, 3.16, 40.22], [5.21, 8.15, 39.72], [6.96, 14.85, 39.62], [6.95, 1.65, 39.21], [5.22, 16.28, 38.4], [6.96, 5.51, 38.55], [5.2, 3.86, 37.76], [5.25, 7.0, 37.42], [6.97, 13.64, 36.93], [6.96, 2.34, 36.76], [6.98, 16.08, 36.44], [6.97, 8.7, 36.6], [5.25, 5.31, 35.55], [4.93, 13.86, 35.3], [5.21, 11.34, 34.84], [5.22, 16.22, 34.63], [6.98, 6.99, 34.78], [6.97, 9.72, 34.37], [5.23, 8.22, 33.27], [3.47, 5.42, 48.67], [1.72, 3.82, 47.6], [1.72, 6.58, 47.06], [3.46, 14.18, 47.23], [3.48, 2.0, 47.87], [3.46, 0.09, 46.3], [3.46, 8.31, 46.48], [1.72, 4.76, 45.3], [1.72, 14.08, 45.41], [1.72, 11.38, 45.29], [1.72, 0.23, 44.59], [3.46, 6.52, 44.62], [3.47, 9.85, 44.27], [1.72, 8.09, 43.5], [3.46, 13.7, 43.54], [1.72, 11.93, 42.78], [1.72, 15.14, 42.37], [3.46, 5.49, 42.26], [3.47, 10.48, 41.76], [3.46, 7.92, 41.55], [3.46, 0.34, 41.44], [1.72, 13.3, 40.55], [1.72, 5.72, 40.42], [1.72, 3.16, 40.22], [1.72, 8.15, 39.72], [3.46, 14.85, 39.62], [3.47, 1.65, 39.19], [1.71, 16.29, 38.41], [3.47, 5.54, 38.53], [1.73, 3.86, 37.76], [1.68, 6.97, 37.4], [3.44, 13.61, 37.24], [3.47, 2.35, 36.72], [3.44, 16.07, 36.51], [3.46, 8.56, 36.52], [1.68, 5.26, 35.51], [1.98, 13.93, 35.27], [1.73, 11.41, 34.69], [1.7, 16.28, 34.59], [3.45, 6.8, 34.55], [3.45, 9.64, 34.39], [1.68, 8.16, 33.2]], "largest_force_eV_per_A": 0.043}, "notes_on_the_results": {"warnings": ["The joined cell has rearranged, moving an atom of Cs in Cs₂Se₃ by 1.3 Å, and another search could end elsewhere.", "Alone, the slab of Ti₃Se₄ has rearranged, moving an atom of Se by 1.2 Å. Its bare levels are that slab's, and the work is measured against it."]}, "run_times": ["structure search with the learned potential PET-MAD and D3 (164 atoms): 245 s on 16 vCPUs (Intel Xeon).", "r²SCAN+rVV10 potentials and edges of a bulk crystal in our DFT code (10 atoms): 11 s on 16 vCPUs (Intel Xeon).", "HSE06 band edges of a bulk crystal in our DFT code (10 atoms): 37 s on 16 vCPUs (Intel Xeon).", "r²SCAN+rVV10 relaxation of a slab in our DFT code, 3 runs (80 to 164 atoms): 69 to 507 s each on 16 vCPUs (AMD EPYC, Intel Xeon).", "r²SCAN+rVV10 single point of a slab in our DFT code (164 atoms): 204 s on 60 vCPUs (AMD EPYC).", "r²SCAN+rVV10 single point of a slab in our DFT code, 2 runs (80 to 84 atoms): 236 to 332 s each on 16 vCPUs (Intel Xeon)."]}